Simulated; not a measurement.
{"film": "amorphous In–Ga–Zn oxide (In:Ga:Zn = 2:1:2)", "defect": "an oxygen vacancy", "series": "Oxygen vacancies in amorphous In–Ga–Zn oxide (In:Ga:Zn = 2:1:2), from site to site", "method": "Plane-wave PAW DFT in our DFT code, at the one k-point (¼, ¼, ¼) and at the film's own fixed lattice. r²SCAN found the structures, with the middle of a smooth cutoff at 330 eV in the searches and then at 540 eV. HSE06, DD-PBE0 and HISS are single points at those structures, at 510 eV. DD-PBE0 has 1/ε∞ = 0.265 of exact exchange, by the film's calculated ε∞, and HISS is a double range-separated hybrid. An even number of electrons was relaxed without spin, and then tested for a lower magnetic state in r²SCAN, but in the hybrids only at saddles with a narrow gap. \"HSE06, relaxed\" is no single point, but has each structure converged again in HSE06. At each charge DFT relaxed starting structures about the site, and for a full shell that stayed there a learned potential proposed more. The lowest form at the site was taken, which needn't be the lowest in the cell. Where hops were searched, it then settled, step by step, into any lower minimum that it reaches with its electrons kept, either over less than 0.2 eV or, if that minimum is no hop away, by a way no higher than its lowest hop. Values are for the settled form unless they say otherwise. A vacancy lies at that O site of the perfect film which is left over when all O are matched to those by the least movement, so it can move while trapped electrons stay on some of the same metals. An ionised one often settles at another site, and its main level then includes that move. Annealing, which wasn't done, would let an ionised one find lower sites and the glass close up further about it, and so raise its levels. A hop moves an O or H by over 1.5 Å to another site, or changes what an H is bonded to. It keeps any trapped electrons at every minimum and saddle on its way, and in r²SCAN has a barrier back of at least 0.15 eV. Its barrier is r²SCAN's highest saddle over the start, with no zero-point energy or correction for images. Where it has several, those within 0.1 eV of that one were tested too, and some lower ones, as where its prefactor is large. Its rate adds the waiting time over any of them that lengthens the wait by a quarter or more in some method. An untested one may still be the slowest. A rate is along that one way, and counts no time in any minimum but the start. A hop's end may fall further. A single hop may be undone, so these aren't the activation energies of diffusion. Climbing-image nudged elastic bands (NEBs) ran towards the likeliest neighbouring minima. A saddle was sought at each hump, and any that converged was relaxed down both sides, until saddles, or NEBs with no hump, joined the two ends, or a few rounds had run. The lowest hops found are given, with each sort of end in turn. Rates are from harmonic transition-state theory with quantum modes and no thermal expansion, times Skodje and Truhlar's tunnelling factor for a parabolic barrier. A prefactor is one saddle's rate divided by exp(−barrier/kT), so it includes the zero-point energy, which the barrier leaves out. Every method's rate has r²SCAN's prefactor, in which any other mode within 15 cm⁻¹ of zero counts as 15. The modes are the whole cell's, at the lower cutoff. Structures and charges are r²SCAN's. In, Ga and Zn count as bonded to O within 2.65, 2.35 and 2.5 Å, and to H within 2.45, 2.2 and 2.25. A bond to O is broken or made if it passes that by 0.15 Å on both sides. Coordinates are in Å from the O, the vacant site, the H or the middle of two H.", "film's_making": "The film is modelled by 7 cubic, periodic and stoichiometric cells of 161 atoms, with no surface and no hydrogen of their own. A learned potential cooled each from a melt, at 10 K/ps from 1,900 to 700 K, at no pressure. 1 more of this film's cells was dropped for beginning to crystallise. r²SCAN relaxed the cells to zero pressure, though a cube keeps a shear stress of about 1 GPa, and aged them: it put a vacancy (neutral, and +2) or a proton at each O, or a hydride beside each metal atom, relaxed, undid that and relaxed again, and kept any form that was over 0.04 eV lower with no O–O or metal–metal bond. A wider search can still find lower ones. A sputtered or ALD film isn't made so, and its structure may differ.", "known_errors": "At 34 sites r²SCAN's search was repeated with twice the effort and another seed. Of their 50 lowest barriers, 37 stayed within 0.05 eV. The rest moved by a median of 24%, and three several-fold, mostly as the defect began in another form. At the full cutoff and with opposite finite differences, 12 hops' r²SCAN prefactors moved by 0.08 of a decade (root mean square; 20%), but the harmonic approximation itself wasn't tested. Converged again in cells eight times as large, in r²SCAN at the lower cutoff, 61 barriers moved by 0.10 eV (root mean square; 12% of their mean), and most where the defect rearranges the film widely. Nine more had saddles whose filled level lay over r²SCAN's conduction edge or within 0.3 eV of it, and at least four of those ionised. Even with their electrons kept at the defect, the nine fell by 25% on average (17% in HSE06 at those structures), and two by over 75%. At the same structures, 31 r²SCAN barriers differed in VASP by 0.05 eV (root mean square; 6%). Against the RPA at the same structures, 36 barriers of defects with H were on average 12% lower in r²SCAN, and 7 to 8% in HSE06 and DD-PBE0, while HISS's scattered by 12%. For 24 of bare vacancies, the root mean square difference was 5% in HSE06 and DD-PBE0, 10% in r²SCAN and 14% in HISS. ", "lab_check": "We found no measured barrier or rate that is known to be this defect's, so these values are unchecked. Models of films' anneals and transistors' drift that were built on like calculations have missed their tests against measurements.", "cell": {"atoms": "In28 Ga14 Zn28 O91", "side_Å": 12.74, "film's_density_g/cm³": 6.03}, "site": "cell 1, site 77 (In3), an O that was chosen at random, apart from its cell's others", "charges": [{"charge": "+2", "start": {"vacant_O_site_in_the_perfect_film": {"its_metals_(and_how_many_O_each_has)": "In at 2.07 Å (5 O), In at 2.09 Å (5 O), In at 2.20 Å (6 O)", "Bader_charge_e": -1.28, "electron's_potential_energy_over_the_mean_at_O_eV": 0.34}}, "search": "12 relaxations at neighbouring places, 34 NEBs and 38 saddles", "hops": [{"hop": "the vacancy moves", "saddles_on_the_way": 2, "film's_change": {"furthest_move": "O by 2.02 Å", "move_over_0.5_Å": "3 O, 2 Zn and 1 In", "bonds_broken": "1 In–O and 4 Zn–O", "bonds_made": "2 In–O and 2 Zn–O"}, "saddle": {"its_unstable_mode_moves_most": "O", "moving_O's_metals": "Zn at 2.03 Å (4 O), In at 2.11 Å (5 O), In at 2.16 Å (5 O)", "atoms_within_3.5_Å_of_the_moving_O_xyz": "O 0.00 0.00 0.00; Zn -2.01 -0.22 0.16; In -0.19 1.31 -1.64; In 1.31 -1.69 0.28; O -2.09 0.64 1.88; O -0.13 -2.50 1.47; O -2.37 1.02 -1.39; In -0.46 1.66 2.48; Zn -0.10 -1.81 -2.51; O 3.11 -0.59 0.11; O 1.71 -1.99 -1.84; O 1.85 1.45 -2.20; O -0.25 0.02 -3.32; O -0.04 3.31 -1.02", "imaginary_wavenumber_cm⁻¹": 53}, "end": {"metals_about_the_emptied_site": "In2Zn2"}, "end_over_the_start_eV": {"r²SCAN": -0.06, "HSE06": 0.01, "DD-PBE0": 0.04, "HISS": 0.13, "HSE06, relaxed": 0.02}, "barrier_eV": {"r²SCAN": 0.35, "HSE06": 0.32, "DD-PBE0": 0.33, "HISS": 0.29, "HSE06, relaxed": 0.33}, "barrier's_range_across_methods": {"eV": 0.06, "percent_of_their_mean": 17}, "zero-point_change_eV": 0.01, "rates": {"100 °C": {"prefactor_THz": 2.3, "log10_of_the_rate_per_second": {"r²SCAN": 7.7, "HSE06": 8.0, "DD-PBE0": 7.9, "HISS": 8.4, "HSE06, relaxed": 7.9}, "range_in_decades": 0.8}, "250 °C": {"prefactor_THz": 2.6, "log10_of_the_rate_per_second": {"r²SCAN": 9.1, "HSE06": 9.3, "DD-PBE0": 9.2, "HISS": 9.6, "HSE06, relaxed": 9.2}, "range_in_decades": 0.5}, "400 °C": {"prefactor_THz": 2.7, "log10_of_the_rate_per_second": {"r²SCAN": 9.8, "HSE06": 10.0, "DD-PBE0": 10.0, "HISS": 10.2, "HSE06, relaxed": 10.0}, "range_in_decades": 0.4}}}, {"hop": "the vacancy moves", "saddles_on_the_way": 4, "film's_change": {"furthest_move": "O by 1.58 Å", "move_over_0.5_Å": "7 O, 3 Zn, 1 Ga and 1 In", "bonds_broken": "3 In–O, 1 Ga–O and 3 Zn–O", "bonds_made": "2 In–O, 1 Ga–O and 4 Zn–O"}, "saddle": {"its_unstable_mode_moves_most": "O", "moving_O's_metals": "Ga at 1.88 Å (4 O), In at 2.06 Å (4 O)", "atoms_within_3.5_Å_of_the_moving_O_xyz": "O 0.00 0.00 0.00; Ga -0.51 0.94 -1.55; In 1.33 -1.54 0.35; In 1.49 2.31 0.34; O -0.62 2.64 -0.61; In -2.27 -0.72 1.45; Zn 0.51 0.55 2.74; O 1.02 -1.40 2.42; O -2.25 0.63 -2.01; O -0.25 -1.14 -2.91; O 0.52 2.36 2.19; O 0.74 1.59 -2.77; O -1.46 0.27 3.07; O 0.90 -3.23 -0.74; O 2.97 1.18 1.37", "imaginary_wavenumber_cm⁻¹": 119}, "end": {"metals_about_the_emptied_site": "In2GaZn"}, "end_over_the_start_eV": {"r²SCAN": 0.2, "HSE06": 0.14, "DD-PBE0": 0.15, "HISS": 0.07, "HSE06, relaxed": 0.14}, "barrier_eV": {"r²SCAN": 0.41, "HSE06": 0.45, "DD-PBE0": 0.46, "HISS": 0.49, "HSE06, relaxed": 0.45}, "barrier's_range_across_methods": {"eV": 0.07, "percent_of_their_mean": 16}, "zero-point_change_eV": -0.01, "rates": {"100 °C": {"prefactor_THz": 1.4, "log10_of_the_rate_per_second": {"r²SCAN": 6.5, "HSE06": 6.1, "DD-PBE0": 5.9, "HISS": 5.5, "HSE06, relaxed": 6.1}, "range_in_decades": 1.0}, "250 °C": {"prefactor_THz": 1.3, "log10_of_the_rate_per_second": {"r²SCAN": 8.1, "HSE06": 7.8, "DD-PBE0": 7.7, "HISS": 7.4, "HSE06, relaxed": 7.8}, "range_in_decades": 0.7}, "400 °C": {"prefactor_THz": 1.3, "log10_of_the_rate_per_second": {"r²SCAN": 9.0, "HSE06": 8.8, "DD-PBE0": 8.7, "HISS": 8.5, "HSE06, relaxed": 8.8}, "range_in_decades": 0.6}}}, {"hop": "the vacancy moves", "saddles_on_the_way": 4, "film's_change": {"furthest_move": "O by 2.47 Å", "move_over_0.5_Å": "19 O, 4 Zn, 4 Ga and 3 In", "bonds_broken": "6 In–O, 2 Ga–O and 6 Zn–O", "bonds_made": "7 In–O, 2 Ga–O and 6 Zn–O"}, "saddle": {"its_unstable_mode_moves_most": "O", "moving_O's_metals": "In at 2.00 Å (4 O), In at 2.03 Å (5 O)", "atoms_within_3.5_Å_of_the_moving_O_xyz": "O 0.00 0.00 0.00; In 1.62 0.76 0.89; In -0.70 -1.91 -0.04; In 1.32 -0.36 -2.36; O 0.08 1.28 -2.50; O -2.35 -1.01 -1.23; O 1.31 2.56 -0.11; In -2.01 0.85 -2.16; O 1.12 -2.83 0.40; O -0.10 -2.29 -2.14; In -2.21 1.28 2.15; O 1.32 0.95 2.95; Ga -0.02 3.07 -1.38", "imaginary_wavenumber_cm⁻¹": 155}, "end": {"metals_about_the_emptied_site": "In2Ga2"}, "end_over_the_start_eV": {"r²SCAN": -0.52, "HSE06": -0.54, "DD-PBE0": -0.53, "HISS": -0.59, "HSE06, relaxed": -0.53}, "barrier_eV": {"r²SCAN": 0.51, "HSE06": 0.53, "DD-PBE0": 0.55, "HISS": 0.59, "HSE06, relaxed": 0.53}, "barrier's_range_across_methods": {"eV": 0.07, "percent_of_their_mean": 14}, "zero-point_change_eV": -0.02, "rates": {"100 °C": {"prefactor_THz": 1.7, "log10_of_the_rate_per_second": {"r²SCAN": 5.3, "HSE06": 5.1, "DD-PBE0": 4.8, "HISS": 4.3, "HSE06, relaxed": 5.1}, "range_in_decades": 1.0}, "250 °C": {"prefactor_THz": 1.6, "log10_of_the_rate_per_second": {"r²SCAN": 7.2, "HSE06": 7.1, "DD-PBE0": 6.9, "HISS": 6.5, "HSE06, relaxed": 7.1}, "range_in_decades": 0.7}, "400 °C": {"prefactor_THz": 1.5, "log10_of_the_rate_per_second": {"r²SCAN": 8.3, "HSE06": 8.2, "DD-PBE0": 8.1, "HISS": 7.8, "HSE06, relaxed": 8.2}, "range_in_decades": 0.6}}}]}, {"charge": "0", "start": {"vacant_O_site_in_the_perfect_film": {"its_metals_(and_how_many_O_each_has)": "In at 2.07 Å (5 O), In at 2.09 Å (5 O), In at 2.20 Å (6 O)", "Bader_charge_e": -1.28, "electron's_potential_energy_over_the_mean_at_O_eV": 0.34}, "trapped_electrons": {"of_the_highest_filled_level": "In with 4 O has 24% (and gains 0.69 e), In with 4 O has 14% (and gains 0.39 e)", "closest_of_those_metals": "In–In at 3.10 Å, against 3.62 in the perfect film"}}, "search": "13 relaxations at neighbouring places, 15 NEBs and 18 saddles", "ionising": "It can give electrons to the conduction band. In r²SCAN the lowest such way found has its top 0.89 eV over the start. That is only an upper bound, and has no rate, since the band lies well over its true edge at this k-point. That way is lower than any hop that was found at this charge, so in r²SCAN it would probably ionise first.", "hops": [{"hop": "the vacancy moves", "saddles_on_the_way": 1, "film's_change": {"furthest_move": "O by 3.21 Å", "move_over_0.5_Å": "1 O and 1 In", "bonds_broken": "2 In–O and 1 Zn–O", "bonds_made": "3 In–O and 1 Zn–O"}, "saddle": {"its_unstable_mode_moves_most": "O", "moving_O's_metals": "In at 2.19 Å (5 O), In at 2.21 Å (5 O), In at 2.31 Å (6 O)", "atoms_within_3.5_Å_of_the_moving_O_xyz": "O 0.00 0.00 0.00; In -1.64 0.39 -1.40; In 1.78 0.31 1.27; In -0.14 -2.27 0.41; O 1.95 -1.61 0.36; O -2.05 -1.57 -0.71; In 1.76 -0.96 -1.79; O 1.56 2.33 0.59; In -1.59 0.94 2.33; O -1.28 2.43 -1.19; Ga 0.25 3.13 -0.49; O 0.28 -2.76 -1.68", "imaginary_wavenumber_cm⁻¹": 256}, "end": {"trapped_electrons": {"of_the_highest_filled_level": "In with 5 O has 19% (and gains 0.57 e), In with 3 O has 18% (and gains 0.53 e)", "closest_of_those_metals": "In–In at 2.95 Å, against 3.69 in the perfect film"}, "metals_about_the_emptied_site": "In2Zn"}, "end_over_the_start_eV": {"r²SCAN": -0.1, "HSE06": -0.08, "DD-PBE0": -0.08, "HISS": -0.04, "HSE06, relaxed": -0.09}, "barrier_eV": {"r²SCAN": 1.26, "HSE06": 1.59, "DD-PBE0": 1.7, "HISS": 2.1, "HSE06, relaxed": 1.58}, "barrier's_range_across_methods": {"eV": 0.84, "percent_of_their_mean": 51}, "zero-point_change_eV": -0.09, "rates": {"100 °C": {"prefactor_THz": 430.0, "log10_of_the_rate_per_second": {"DD-PBE0": -8.3}}, "250 °C": {"prefactor_THz": 320.0, "log10_of_the_rate_per_second": {"DD-PBE0": -1.9}}, "400 °C": {"prefactor_THz": 280.0, "log10_of_the_rate_per_second": {"DD-PBE0": 1.7}}}, "notes": ["At the saddle, in r²SCAN, HSE06, HISS and relaxed HSE06, the highest filled level lies over the conduction edge or within 0.3 eV of it, so in a larger cell the band may take its electrons.", "At the saddle, the program warns of gap_may_close in HSE06."]}]}], "note_on_the_runs": "A run of rough relaxations has up to four, with the time of all and the steps of the longest.", "run_times": ["rough r²SCAN relaxations of a search, in our DFT code, 7 runs (160 atoms): 74 to 588 s each on 8 vCPUs (AMD EPYC, Intel Xeon).", "rough r²SCAN bands, with their saddles and descents, in our DFT code, 49 runs (160 atoms): 143 to 1,273 s each on 8 vCPUs (AMD EPYC, Intel Xeon).", "r²SCAN saddle search and single point, in our DFT code, 4 runs (160 atoms): 166 to 188 s each on 8 vCPUs (AMD EPYC).", "single points in HSE06, DD-PBE0, HISS, with the search for lower states, in our DFT code, 8 runs (160 atoms): 35 to 100 s each on one H200.", "HSE06 saddle search and single point, in our DFT code, 4 runs (160 atoms): 24 to 30 s each on one H200.", "r²SCAN relaxation and single point, in our DFT code, 5 runs (160 atoms): 142 to 318 s each on 8 vCPUs (AMD EPYC, Intel Xeon).", "HSE06 relaxation and single point, in our DFT code, 4 runs (160 atoms): 19 to 22 s each on one H200.", "the whole cell's rough r²SCAN force constants, by finite differences, in our DFT code, 6 runs (160 atoms): 139 to 152 s each on one H200.", "the whole cell's rough r²SCAN force constants, by finite differences, in our DFT code (160 atoms): 172 s on one H100.", "single points in r²SCAN, HSE06, DD-PBE0, HISS, with the search for lower states, in our DFT code, 2 runs (160 atoms): 40 to 84 s each on one H100."]}